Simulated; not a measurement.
{"formula": "Ba3B2S6", "space_group": "C2/c", "property": "Bader charges", "method": {"name": "r²SCAN+rVV10, with Bader's analysis of the density", "program": "our DFT code", "known_error": "In our tests on over 100 crystals, our DFT code's and VASP's mean charges of an element differed by 0.01 e in the median, and by about 0.3 e at most, in perchlorates, where our DFT code's match a calculation with all the electrons."}, "notes": ["A Bader charge is not an oxidation state: in a salt it's usually smaller, and in an alloy it also counts how the atoms share the space.", "Our own script averages the atoms' charges, and gives any maximum of the density on a bond between two like atoms of a non-metal or metalloid to those atoms.", "The remaining notes are on the crystal's structure and ground state.", "The gap in r²SCAN+rVV10 is typically 20 to 30% too narrow, by our tests."], "structure": {"cell": {"a": 10.738, "b": 6.823, "c": 16.043, "beta": 100.79}, "sites": [["Ba", "4e", 0, 0.0179, 0.25], ["Ba", "8f", 0.1631, 0.4867, 0.5872], ["B", "8f", 0.1382, 0.3989, 0.8652], ["S", "8f", 0.0774, 0.2087, 0.9286], ["S", "8f", 0.1117, 0.3451, 0.3909], ["S", "8f", 0.2192, 0.316, 0.7818]], "relaxed_in": "r²SCAN+rVV10", "starting_structure": "a guess, made by putting other elements into another crystal's structure, and relaxing or resizing it with learned potentials"}, "values": {"mean_charges_e": {"Ba": 1.51, "B": 1.72, "S": -1.33}, "mean_basin_volumes_Å3": {"Ba": 26.5, "B": 4.7, "S": 33.2}}, "ground_state": {"method": "r²SCAN+rVV10", "program": "our DFT code", "energy_above_hull_meV_per_atom": 11, "magnetic_order": "none"}, "run_times": {"this_property": ["Our DFT code, r²SCAN+rVV10 single point with Bader charges (22 atoms, 72 k-points): 21 s on 16 vCPUs (AMD EPYC)."]}}